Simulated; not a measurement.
{"step": "ScBr3* → ScBr2* + Br*", "face": "Al₃Sc(111)", "method": "r²SCAN+rVV10 single points in two plane-wave PAW programs, our DFT code and VASP 6.6.1 (at 600 eV, mostly on its GW or hard potentials, with real-space projectors and from a rough start in RPBE), on a saddle and the minima on its two sides, as rev-vdW-DF2 made them from a learned potential's path. They share the slab of 64 atoms, the k-mesh and the smearing. Both values are without spin, so that they can be compared. rev-vdW-DF2 found no moment at the saddle, though r²SCAN may have a lower, magnetic state. The minima needn't be the lowest states of the reactants and products, and a star marks what is adsorbed. This tests the programs, and says nothing of the functional's own error.", "bonded": {"before": "Sc to 3 Al; Br to 1 Sc (×3)", "top": "Sc to 3 Al and 2 Sc; Br to 1 Sc (×3)", "after": "Sc to 3 Al and 2 Sc; Br to 1 Sc (×2); Br to 2 Al and 1 Sc"}, "top_above_the_minimum_before_it_eV": {"our DFT code": 0.823, "VASP": 0.823, "difference": "0.000 eV, 0.0% of their mean size"}, "top_above_the_minimum_after_it_eV": {"our DFT code": 0.103, "VASP": 0.101, "difference": "0.002 eV, 2.0% of their mean size"}, "run_times": ["r²SCAN+rVV10 single point on a slab in our DFT code, with a search for lower electronic states, 3 runs (68 atoms): 62 to 80 s each on 16 vCPUs (AMD EPYC)."]}